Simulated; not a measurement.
{"formula": "Ba4Zn3F14", "space_group": "P-62m", "property": "lattice thermal conductivity", "of": {"temperature_K": 300}, "method": {"name": "harmonic phonons by finite displacements in r²SCAN", "program": "Our DFT code for the forces and phonopy 4.13 for the interpolation, with our own scripts for the force constants and sums", "known_error": "In our tests of r²SCAN, 11 of 136 crystals with a measured structure had an imaginary mode, and in 7 crystals whose lowest mode was at 20i to 73i cm⁻¹, VASP's lay within 9 cm⁻¹ of it."}, "notes": ["The remaining notes are on the crystal's structure and ground state.", "The gap of a halide in r²SCAN is typically 25 to 35% too narrow, by our tests."], "caution": "Some of these results are doubtful; see the notes after them.", "values": {"conductivity_W_per_m_K": null}, "structure": {"cell": {"a": 7.09, "c": 7.428}, "sites": [["Ba", "2c", "1/3", "2/3", 0], ["Ba", "2e", 0, 0, 0.2431], ["Zn", "3g", 0.4729, 0, 0.5], ["F", "2d", "1/3", "2/3", 0.5], ["F", "3f", 0.73, 0, 0], ["F", "3g", 0.7503, 0, 0.5], ["F", "6i", 0.3947, 0, 0.2477]], "relaxed_in": "r²SCAN", "starting_structure": "a guess, made by putting other elements into another crystal's structure, and relaxing or resizing it with learned potentials"}, "ground_state": {"method": "r²SCAN", "program": "our DFT code", "energy_above_hull_meV_per_atom": 16, "magnetic_order": "none"}, "notes_on_the_results": {"notes": ["No conductivity was calculated, since the Boltzmann equation needs every phonon to be real.", "There are imaginary modes at 1 of the 5 wavevectors that were calculated. The lowest calculated mode is 28i cm⁻¹ at K. It has 61% of its kinetic energy on F and 37% on Zn, and moves the atoms mostly perpendicular to c. F moves furthest. So the crystal would distort at 0 K, unless zero-point motion prevents it. Heat can make such a structure stable, which harmonic phonons can't show."]}, "run_times": {"this_property": ["Our DFT code, r²SCAN single point, 2 runs (21 atoms): 18 s (36 k-points) and 24 s (48 k-points) on 4 vCPUs (AMD EPYC).", "Our DFT code, r²SCAN single point, 77 runs: from 7 s (21 atoms, 48 k-points) to 27 s (42 atoms, 24 k-points) on 16 vCPUs, summing to 22 min.", "Our DFT code, r²SCAN DFPT permittivity and Born charges with their ground state (21 atoms, 48 k-points, further k-points of its own for the field's response): 16 s on 16 vCPUs (AMD EPYC).", "phonopy, phonon spectrum and thermal properties from given force constants (21 atoms): 6 s on 4 vCPUs (Intel Xeon).", "phonopy, phonon density of states from given force constants (21 atoms): 3 s on 4 vCPUs (Intel Xeon).", "Together these used 5.9 vCPU-hours."]}}